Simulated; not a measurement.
{"series": "Slip in zinc-blende InP", "what_changes": "the fault or slip", "about": "These values are gathered from the members' own records, and the series may have further members that aren't given here. A pair of members is compared in the methods that have both. The methods disagree on it if two put it in opposite orders, each by more than any stated margin, and it's otherwise too close to tell if one is within that margin. Signs are counted likewise. A percentage is null where the mean size is within the margin. Agreement between methods doesn't show that they're right.", "quantities": [{"quantity": "the highest energy on the straight path, in mJ/m²", "methods_and_checks": ["r²SCAN relaxed a member in the DFT code, with plane waves and PAW, and any other functional is a single point on that structure, scaled to its own volume but for HSE06 and TASK. The energy of slip hasn't been checked against measurements."], "members": [{"member": "slip by 1/2[1 -1 0] on (1 1 0)", "r2SCAN": 1259.0, "HSE06": 1299.0, "PBEsol": 1131.0, "LDA": 1179.0}, {"member": "slip by 1/2[1 -1 0] on (1 1 1), in the glide set", "note": "In HSE06 the DFT code warned of gap_may_close. That is a numerical caution on a cell with little or no gap, and not a finding.", "r2SCAN": 3247.0, "HSE06": 3344.0, "PBEsol": 3126.0, "LDA": 3265.0}, {"member": "slip by 1/2[1 -1 0] on (1 1 1), in the shuffle set", "r2SCAN": 1016.0, "HSE06": 1064.0, "PBEsol": 899.0, "LDA": 932.0}, {"member": "slip by 1/2[1 1 0] on (0 0 1)", "r2SCAN": 1945.0, "HSE06": 2054.0, "PBEsol": 1705.0, "LDA": 1761.0}, {"member": "slip by 1/6[1 1 -2] on (1 1 1), in the glide set", "r2SCAN": 1105.0, "HSE06": 1111.0, "PBEsol": 1105.0, "LDA": 1166.0}, {"member": "slip by 1/6[1 1 -2] on (1 1 1), in the glide set, beside an intrinsic fault, as in twinning", "r2SCAN": 1114.0, "HSE06": 1119.0, "PBEsol": 1113.0, "LDA": 1176.0}], "agreement": {"margin": 5.0, "all methods": {"on_each_member's_sign": {"agree": 6, "disagree": 0}, "on_each_pair's_order": {"agree": 14, "disagree": 0, "too_close_to_tell": 1}}, "HSE06 against r2SCAN": {"on_each_member's_sign": {"agree": 6, "disagree": 0}, "on_each_pair's_order": {"agree": 15, "disagree": 0}, "mean_difference": 50.8, "mean_absolute_difference_as_percent_of_the_mean_size": 3.1, "mean_absolute_difference_in_changes_between_members_as_percent_of_their_mean_size": 5.8}, "PBEsol against r2SCAN": {"on_each_member's_sign": {"agree": 6, "disagree": 0}, "on_each_pair's_order": {"agree": 15, "disagree": 0}, "mean_difference": -101.0, "mean_absolute_difference_as_percent_of_the_mean_size": 6.3, "mean_absolute_difference_in_changes_between_members_as_percent_of_their_mean_size": 11.5}, "LDA against r2SCAN": {"on_each_member's_sign": {"agree": 6, "disagree": 0}, "on_each_pair's_order": {"agree": 14, "disagree": 0, "too_close_to_tell": 1}, "mean_difference": -34.5, "mean_absolute_difference_as_percent_of_the_mean_size": 5.0, "mean_absolute_difference_in_changes_between_members_as_percent_of_their_mean_size": 12.8}}}, {"quantity": "the highest energy on the path that relaxes sideways, in mJ/m²", "methods_and_checks": ["r²SCAN relaxed a member in the DFT code, with plane waves and PAW, and any other functional is a single point on that structure, scaled to its own volume but for HSE06 and TASK. The energy of slip hasn't been checked against measurements."], "members": [{"member": "slip by 1/2[1 -1 0] on (1 1 0)", "r2SCAN": 1208.0, "HSE06": 1238.0, "PBEsol": 1094.0, "LDA": 1148.0}, {"member": "slip by 1/2[1 -1 0] on (1 1 1), in the glide set", "note": "In HSE06 the DFT code warned of gap_may_close. That is a numerical caution on a cell with little or no gap, and not a finding.", "r2SCAN": 1105.0, "HSE06": 1111.0, "PBEsol": 1105.0, "LDA": 1166.0}, {"member": "slip by 1/2[1 -1 0] on (1 1 1), in the shuffle set", "r2SCAN": 904.0, "HSE06": 958.0, "PBEsol": 792.0, "LDA": 822.0}], "agreement": {"margin": 5.0, "all methods": {"on_each_member's_sign": {"agree": 3, "disagree": 0}, "on_each_pair's_order": {"agree": 2, "disagree": 1}}, "HSE06 against r2SCAN": {"on_each_member's_sign": {"agree": 3, "disagree": 0}, "on_each_pair's_order": {"agree": 3, "disagree": 0}, "mean_difference": 30.0, "mean_absolute_difference_as_percent_of_the_mean_size": 2.8, "mean_absolute_difference_in_changes_between_members_as_percent_of_their_mean_size": 15.8}, "PBEsol against r2SCAN": {"on_each_member's_sign": {"agree": 3, "disagree": 0}, "on_each_pair's_order": {"agree": 2, "disagree": 1}, "mean_difference": -75.3, "mean_absolute_difference_as_percent_of_the_mean_size": 7.0, "mean_absolute_difference_in_changes_between_members_as_percent_of_their_mean_size": 37.5}, "LDA against r2SCAN": {"on_each_member's_sign": {"agree": 3, "disagree": 0}, "on_each_pair's_order": {"agree": 2, "disagree": 1}, "mean_difference": -27.0, "mean_absolute_difference_as_percent_of_the_mean_size": 6.3, "mean_absolute_difference_in_changes_between_members_as_percent_of_their_mean_size": 47.0}}}]}